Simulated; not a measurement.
{"series": "B at the Σ5 (001) twist boundary of bcc metals", "what_changes": "the host", "about": "These values are gathered from the members' own records, and the series may have further members that aren't given here. A pair of members is compared in the methods that have both. The methods disagree on it if two put it in opposite orders, each by more than any stated margin, and it's otherwise too close to tell if one is within that margin. Signs are counted likewise. A percentage is null where the mean size is within the margin. Agreement between methods doesn't show that they're right.", "quantities": [{"quantity": "segregation energy, in eV: the guest's lowest form at the boundary less its lowest in the bulk, so negative where it's bound", "methods_and_checks": ["r²SCAN relaxations, from a learned potential's search, with the other methods as single points on those structures, scaled to their own lattices. They're at 0 K, with one guest in a small periodic cell. In our tests on 14 cases in metals, twice the area moved the lowest segregation energy by 0.04 eV on average (6% of the mean size, and at most 0.20 eV), and the change in the work of separation by 0.05 eV on average (5% of the mean size, and at most 0.39 eV). Harder searches on other potentials found a form over 0.05 eV lower, in the bulk or at the boundary, in none of 40 random cases, and on the faces in 1 of 40. This sort missed its lab check, of segregation energies in metals. Differences between guests' enthalpies in one metal were off by 0.43 eV, or 139% of their measured size. The median of three of our higher-energy boundaries stood for a polycrystal. Ours is the lowest site's energy at 0 K, while a measurement is made hot, and averages over many sites."], "members": [{"member": "Mo", "r²SCAN": -3.45, "PBEsol": -3.36, "RPBE": -3.17}, {"member": "W", "r²SCAN": -4.51, "PBEsol": -4.32, "RPBE": -4.06}], "agreement": {"margin": 0.05, "all methods": {"on_each_member's_sign": {"agree": 2, "disagree": 0}, "on_each_pair's_order": {"agree": 1, "disagree": 0}}, "PBEsol against r²SCAN": {"on_each_member's_sign": {"agree": 2, "disagree": 0}, "on_each_pair's_order": {"agree": 1, "disagree": 0}, "mean_difference": 0.14, "mean_absolute_difference_as_percent_of_the_mean_size": 3.5, "mean_absolute_difference_in_changes_between_members_as_percent_of_their_mean_size": 9.4}, "RPBE against r²SCAN": {"on_each_member's_sign": {"agree": 2, "disagree": 0}, "on_each_pair's_order": {"agree": 1, "disagree": 0}, "mean_difference": 0.365, "mean_absolute_difference_as_percent_of_the_mean_size": 9.2, "mean_absolute_difference_in_changes_between_members_as_percent_of_their_mean_size": 16.0}}}, {"quantity": "change in the ideal work of separation, in eV for each guest, when the boundary is parted into two free faces, with the guest in its lowest form on or just under either face", "methods_and_checks": ["r²SCAN relaxations, from a learned potential's search, with the other methods as single points on those structures, scaled to their own lattices. They're at 0 K, with one guest in a small periodic cell. In our tests on 14 cases in metals, twice the area moved the lowest segregation energy by 0.04 eV on average (6% of the mean size, and at most 0.20 eV), and the change in the work of separation by 0.05 eV on average (5% of the mean size, and at most 0.39 eV). Harder searches on other potentials found a form over 0.05 eV lower, in the bulk or at the boundary, in none of 40 random cases, and on the faces in 1 of 40. This sort passed its lab check, of the sign of a guest's effect on cohesion in metals. Most of those measurements are loose, and the size of the change is unchecked."], "members": [{"member": "Mo", "note": "The host's moves on the faces count from a stored cell, which moves by up to 0.5 Å with no guest.", "r²SCAN": 0.35, "PBEsol": 0.36, "RPBE": 0.41}, {"member": "W", "r²SCAN": 0.36, "PBEsol": 0.43, "RPBE": 0.34}], "agreement": {"margin": 0.05, "all methods": {"on_each_member's_sign": {"agree": 2, "disagree": 0}, "on_each_pair's_order": {"agree": 0, "disagree": 1}}, "PBEsol against r²SCAN": {"on_each_member's_sign": {"agree": 2, "disagree": 0}, "on_each_pair's_order": {"agree": 0, "disagree": 0, "too_close_to_tell": 1}, "mean_difference": 0.04, "mean_absolute_difference_as_percent_of_the_mean_size": 11.3, "mean_absolute_difference_in_changes_between_members_as_percent_of_their_mean_size": null}, "RPBE against r²SCAN": {"on_each_member's_sign": {"agree": 2, "disagree": 0}, "on_each_pair's_order": {"agree": 0, "disagree": 0, "too_close_to_tell": 1}, "mean_difference": 0.02, "mean_absolute_difference_as_percent_of_the_mean_size": 11.3, "mean_absolute_difference_in_changes_between_members_as_percent_of_their_mean_size": null}}}]}